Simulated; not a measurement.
{"series": "The size of Cr on a site of Ga in crystals with a gap, at the charge 0", "what_changes": "the host", "about": "These values are gathered from the members' own records, and the series may have further members that aren't given here. A pair of members is compared in the methods that have both. The methods disagree on it if two put it in opposite orders, each by more than any stated margin, and it's otherwise too close to tell if one is within that margin. Signs are counted likewise. A percentage is null where the mean size is within the margin. Agreement between methods doesn't show that they're right.", "quantities": [{"quantity": "the relaxation volume, in Å³", "methods_and_checks": ["Plane-wave PAW DFT, from supercells' stresses, with each method on its own lattice. Against measurements, and as a share of their mean size, HSE06 missed the volumes of 12 dopants in Si, Ge, GaAs and diamond by 20% on average, the pressure shifts of 16 levels in Si, Ge, GaAs and InP by 19%, and the traceless dipoles of 6 defects in Si and diamond by 26%, with every clear sign right. Most of those levels' shifts are largely the band's own. No other host was checked, and so no oxide or nitride."], "members": [{"member": "In0.5Ga0.5As ordered in (001) planes", "HSE06": 0.4, "DD-r²SCAN": 0.3, "r²SCAN": -0.4}, {"member": "crystalline InGaZnO4 with Ga and Zn ordered", "HSE06": 0.7, "DD-r²SCAN": 1.1, "r²SCAN": 0.9}, {"member": "wurtzite GaN", "HSE06": 1.2, "DD-r²SCAN": 1.5, "r²SCAN": 1.2, "HSEsol": 1.1}, {"member": "zinc-blende GaAs", "HSE06": 1.2, "DD-r²SCAN": 1.2, "r²SCAN": 0.6}, {"member": "zinc-blende GaP", "HSE06": 0.6, "DD-r²SCAN": 0.7, "r²SCAN": 0.0}, {"member": "zinc-blende GaSb", "HSE06": 2.6, "DD-r²SCAN": 2.3, "r²SCAN": 1.7}, {"member": "β-Ga2O3", "HSE06": 0.1, "DD-r²SCAN": 0.5, "r²SCAN": 0.2}], "agreement": {"margin": 0.7, "all methods": {"on_each_member's_sign": {"agree": 2, "disagree": 0, "too_close_to_tell": 5}, "on_each_pair's_order": {"agree": 8, "disagree": 0, "too_close_to_tell": 13}}, "DD-r²SCAN against HSE06": {"on_each_member's_sign": {"agree": 3, "disagree": 0, "too_close_to_tell": 4}, "on_each_pair's_order": {"agree": 9, "disagree": 0, "too_close_to_tell": 12}, "mean_difference": 0.114, "mean_absolute_difference_as_percent_of_the_mean_size": 23.5, "mean_absolute_difference_in_changes_between_members_as_percent_of_their_mean_size": 35.1}, "r²SCAN against HSE06": {"on_each_member's_sign": {"agree": 2, "disagree": 0, "too_close_to_tell": 5}, "on_each_pair's_order": {"agree": 8, "disagree": 0, "too_close_to_tell": 13}, "mean_difference": -0.371, "mean_absolute_difference_as_percent_of_the_mean_size": 47.1, "mean_absolute_difference_in_changes_between_members_as_percent_of_their_mean_size": 58.8}}}]}